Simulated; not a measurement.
{"formula": "Ag2B2Se3S", "space_group": "C2", "property": "surface energy and band edges", "of": {"face": "(3 0 -1)", "termination": "AgSe, with B2SeS at 0.17 Å beneath it as cut"}, "method": {"name": "r²SCAN on a slab", "program": "dft"}, "notes": ["The cut breaks 4.7 Ag–Se (2.67 to 2.70 Å), 2.3 B–S (1.92 Å) and 2.3 B–Se (2.09 Å) bonds per nm², besides 2.3 Ag–Ag (3.20 Å) contacts, for the two new faces together.", "The slab is bare and stoichiometric. A learned potential (PET-OMat) chose its cut and starting positions, from which r²SCAN relaxed it, with its middle held.", "The remaining notes are on the crystal's structure and ground state.", "r²SCAN puts Cu's and Ag's filled d levels too high, so such a compound's gap is typically 0.6 to 1.1 eV too narrow, and can close."], "caution": "Some of these results are doubtful; see the notes after them.", "structure": {"cell": {"a": 10.327, "b": 5.816, "c": 5.63, "beta": 120.14}, "sites": [["Ag", "4c", 0.1112, 0, 0.8799], ["B", "4c", 0.1215, 0.4686, 0.3835], ["Se", "2a", 0, 0.6316, 0], ["Se", "4c", 0.2601, 0.2323, 0.3364], ["S", "2b", 0, 0.3084, 0.5]], "relaxed_in": "r²SCAN", "starting_structure": "a guess, made by putting other elements into a known structure and scaling its cell", "slab": {"atoms": 80, "thickness_A": 17.1, "surface_cell": {"a": 5.82, "b": 14.72, "gamma": 90.0}}}, "values": {"surface_energy_J_per_m2": null, "ionisation_energy_eV": null, "electron_affinity_eV": null}, "ground_state": {"method": "r²SCAN", "program": "dft", "energy_above_hull_meV_per_atom": 64, "magnetic_order": "none"}, "notes_on_the_results": {"notes": ["More than 3.5 Å below the face, neighbouring atoms move 0.5 Å against each other as the slab relaxes, so it may no longer be a piece of this crystal. So its figures are unreliable, and none is given as a value.", "The remaining notes are on the crystal's structure and ground state.", "The crystal's relaxation moved far from the starting structure."], "on_the_method": {"known_error": "None applies, since it gives no value."}}, "run_times": {"this_property": ["The learned potential PET-OMat, first guess at the structure, which DFT may not use (8 atoms): 8 s on 4 vCPUs (AMD EPYC).", "The learned potential PET-OMat, screening and relaxations of candidate slabs, 5 runs (at most 128 atoms): from 90 s (1 face) to 6.8 min (14 faces) on 16 vCPUs (AMD EPYC), summing to 14 min.", "r²SCAN single point, 16 runs (cell with vacuum): from 14 s (24 atoms, 16 k-points) to 57 s (80 atoms, 8 k-points) on 16 vCPUs (AMD EPYC), summing to 8.1 min.", "r²SCAN single point, 7 runs: from 10 s (8 atoms, 80 k-points) to 25 s (24 atoms, 9 k-points, cell with vacuum) on 4 vCPUs (AMD EPYC), summing to 1.9 min.", "r²SCAN relaxation in a fixed cell, 8 runs (cell with vacuum): from 16 s (24 atoms, 9 k-points, 6 steps) to 94 s (72 atoms, 6 k-points, 7 steps) on 16 vCPUs (AMD EPYC), summing to 7.0 min.", "r²SCAN single point with band energies, 4 runs (cell with vacuum): from 60 s (40 atoms, 16 k-points, bands at 38 k-points) to 3.2 min (80 atoms, 8 k-points, bands at 18 k-points) on 16 vCPUs (AMD EPYC), summing to 9.4 min.", "r²SCAN single point with band energies, 2 runs (8 atoms, bands at 1 k-point): 8 s (4×4×4 k-mesh) and 8 s (48 k-points) on 4 vCPUs (AMD EPYC).", "HSE06 single point with band energies (8 atoms, 4×4×4 k-mesh, bands at 2 k-points): 22 s on 16 vCPUs (AMD EPYC).", "HSE06 single point, 3 runs (cell with vacuum): from 42 s (24 atoms, 9 k-points) to 2.6 min (48 atoms, 6 k-points) on 16 vCPUs (AMD EPYC), summing to 5.0 min.", "Together these used 12 vCPU-hours.", "These runs were for 8 cuts of its faces together."]}}